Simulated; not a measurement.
{"material": "Fm-3m Co₂MnSn(111) on P-3m1 Ac₂O₃(0001)", "family": "metals on semiconductors and insulators", "design": {"substrate": "Ac2O3", "film": "Co2MnSn", "fit": 1}, "method": "One abrupt interface between two stoichiometric slabs in vacuum, at 0 K, with the film strained to the substrate. Indices are on the axes of each space group's standard setting. Each crystal was relaxed beforehand in r²SCAN+rVV10 in VASP. The learned potential PET-MAD ranked its faces and endings, and with D3 chose the arrangement, and but for magnetic metals and some other magnets set the film's thinning and inner displacements and each slab's far face, which DFT holds as they are. r²SCAN+rVV10 in our DFT code (PAW, 480 eV, dipole correction) relaxed up to 6 Å on each side of the interface, and the same atoms of each slab alone, for up to three pairs of endings. The values are those of the pair with the highest work of separation less the cost of its two cuts, which is the potential's less what the bare slabs gain in DFT. Band edges are those of the unstrained bulk crystals in HSE06, plus any spin–orbit shift from r²SCAN in VASP, lined up by the atoms' potentials in each slab's middle, and followed to the interface along any field there.", "check_against_measurements": {"summary": "The barriers were compared with published measurements on 249 pairs, whatever face was measured and with a pair's two barriers related by its measured gap, and were 0.45 eV off for electrons and 0.53 for holes (root mean square), with the largest misses on wide gaps. Their differences between two substrates under one metal beat predicting none, though for electrons only narrowly without the gaps of over 5 eV, but those between two metals on one substrate didn't: they were 0.44 eV off against 0.38, though 70% of those measured at 0.2 eV or more had the right sign. The works were compared with those of 62 pairs, mostly from liquid drops on ceramics or glass and then raised by 28% (the median by which the solid metals' calculated surface energies exceed their liquids' measured surface tensions), and were 0.76 J/m² too high on average, most of all on nitrides, SiC and diamond, and their differences were worse than predicting none (1.04 against 0.54 J/m²). The dipole is unchecked. Where two metals' barriers were calculated to differ by 0.65 eV or more, the measured difference was typically a third of that, so a ranking of metals is the calculation's, and may not hold in real contacts. The 25 electron barriers that were calculated at 0.6 eV or less, with 1.5 eV or more for holes, were 0.5 eV too low on average. About a fifth of the library was added after this comparison: most of its magnets, ordered alloys and semimetals, every crystal of over 24 atoms, and those with Pr, Nd or a noble gas. Eleven electron barriers with those metals, seven of them Cr's, were then 0.77 eV off, or 0.43 without Cr on BN, which was 2.2 eV too low. Three more were stopped unfinished.", "properties": {"electron barrier": {"bar": "missed, with an error in a change of substrate of 0.63 eV, against a bar of 0.40 and 1.31 for predicting no change", "least_change_taken_as_resolved": "0.65 eV"}, "hole barrier": {"bar": "missed, with an error in a change of substrate of 0.80 eV, against a bar of 0.40 and 1.71 for predicting no change", "least_change_taken_as_resolved": "0.8 eV"}}, "failed": {"a barrier's change between two metals on one substrate": "an error of 0.44 eV, against a bar of 0.40 and 0.38 for predicting no change", "work of separation": "an error in a change of 1.04 J/m², against a bar of 0.45 and 0.54 for predicting no change"}}, "known_limit": "Against measurements of liquid metals on crystals with a gap, this method's works of separation did worse than predicting no change. They are those of ideal, clean faces, and can be many times the measured ones, above all on diamond, SiC and nitrides.", "warnings": ["r²SCAN often makes a magnetic metal's moments too large, as it may Co₂MnSn's.", "Nothing tests how far the two crystals would react in time, or whether this interface could be grown. Other faces, endings or oxygen contents can give very different values."], "substrate": {"formula": "Ac2O3", "space_group": "P-3m1", "lattice_lengths_A": [4.085, 4.085, 6.266], "face": "(0001)", "cells_in_the_ending": 1, "outer_planes_before_relaxing": "O, Ac at 0.7 Å, O at 2.2 Å", "on_the_relaxed_bare_face": "each element's outermost atom lies at a depth of 0.0 Å for O and 0.6 Å for Ac", "hse06_gap_eV": 4.88, "r2scan_rvv10_gap_without_spin_orbit_coupling_eV": 4.04, "spin_orbit_coupling_included": true, "bare_ionisation_energy_eV": 5.78, "bare_electron_affinity_eV": 0.9}, "film": {"formula": "Co2MnSn", "space_group": "Fm-3m", "lattice_lengths_A": [5.935, 5.935, 5.935], "face": "(111)", "cells_in_the_ending": 1, "outer_planes_before_relaxing": "Co, Mn at 0.9 Å, Co at 1.7 Å, Sn at 2.6 Å", "on_the_relaxed_bare_face": "each element's outermost atom lies at a depth of 0.0 Å for Co, 0.9 Å for Mn and 2.5 Å for Sn", "note": "The lattice lengths are the unstrained crystal's, and the bare levels the strained film's.", "bare_work_function_eV": 4.06}, "fit": "1 cell of Co₂MnSn(111) on 1 of Ac₂O₃(0001), with [1-10] along [11-20], in 14.4 Å² and 31 atoms; the film is strained by −2.7% and −2.7% in the plane and +2.9% along its normal", "values": {"electron_barrier_eV": 1.49, "hole_barrier_eV": 3.39, "work_of_separation_J_per_m2": 2.31, "shortest_distance_across_A": 1.84, "interface_dipole_eV": 1.67}, "standard_errors": {}, "definitions": {"electron_barrier_eV": "The substrate's conduction edge less the Fermi level.", "hole_barrier_eV": "The Fermi level less the substrate's valence edge.", "work_of_separation_J_per_m2": "The energy to part the interface into two relaxed slabs, with the film still strained.", "shortest_distance_across_A": "The shortest distance between an atom of the substrate and one of the film.", "interface_dipole_eV": "How far joining raises the film's levels against the substrate's, from where a common vacuum level puts them."}, "search": ["the learned potential PET-MAD, with D3's dispersion, relaxed 32 placings of 2 pairs of endings, and has a work of separation of 2.93 J/m² for this one", "Ac₂O₃ ends, before relaxing and in one cell of its face, in O, Ac at 0.7 Å, O at 2.2 Å", "Co₂MnSn ends, before relaxing and in one cell of its face, in Co, Mn at 0.9 Å, Co at 1.7 Å, Sn at 2.6 Å", "the potential has no spin, and was given Ni in place of Co and Cr in place of Mn", "in the search, magnetic Co₂MnSn kept its bulk's structure throughout"], "other_endings": ["in the same DFT with Co₂MnSn ending in Sn, Co at 0.9 Å, Mn at 1.7 Å, Co at 2.6 Å, which ranks 1.85 J/m² behind: electron barrier 3.46 eV, hole barrier 1.42 eV, dipole +0.25 eV and work of separation 0.57 J/m², with a bare work function of 4.61 eV for Co₂MnSn and Sn–O nearest across (its joined cell's furthest atom, of O, moved 0.15 Å)"], "bonding": "shortest distance across 1.84 Å (Co–O, the film's atom first); contacts within 1.17 times their covalent radii and 0.7 Å of both atoms' shortest: Co–O 6.9 per nm² at 1.84 Å, Co–Ac 6.9 per nm² at 3.86 Å, Mn–Ac 20.8 per nm² at 4.02 Å", "magnetism": ["bulk Co₂MnSn is ferromagnetic, with 1.0 µB on Co and 3.4 µB on Mn and 5.2 µB for each formula unit, which came lowest from 10 collinear starts in VASP's r²SCAN before it was relaxed, by 96 meV for each magnetic atom; longer and non-collinear orders weren't tried, and the real crystal's may differ", "in our DFT code's spheres, which differ from VASP's, its magnetic atoms nearest the interface have 3.4 µB on Mn and 1.6 µB on Co, against 3.4 µB on Mn and 1.7 µB on Co at the bare face; inside the slab they have 3.3 µB on Mn and 1.0 µB on Co", "with spins started as in the bulk, the joined cell has 22.2 µB, and its parts 21.6"], "moments_of_the_structures_atoms_bohr_magnetons": [0.0, 0.0, 0.0, 0.0, -0.0, 0.0, 0.0, 0.0, 0.0, 0.0, 0.0, 0.0, -0.0, -0.0, 0.08, -0.07, 1.14, 3.37, 1.11, -0.05, 1.11, 3.33, 1.03, -0.05, 1.08, 3.31, 1.21, -0.05, 1.37, 3.41, 1.63], "structure": {"cell_A": [[4.085, 0.0, 0.0], [-2.042, 3.538, 0.0], [0.0, 0.0, 44.8]], "symbols": "O Ac O Ac O O Ac O Ac O O Ac O Ac O Sn Co Mn Co Sn Co Mn Co Sn Co Mn Co Sn Co Mn Co", "substrate_atoms": 15, "positions_from_the_learned_potential_A": [[-0.01, 2.36, 6.78], [2.03, 1.18, 7.29], [4.08, 0.0, 8.86], [-0.0, 2.36, 10.29], [2.04, 1.18, 10.99], [-0.0, 2.36, 12.76], [2.04, 1.18, 13.46], [0.0, 0.0, 14.99], [-0.0, 2.36, 16.52], [2.04, 1.18, 17.21], [0.0, 2.36, 18.92], [2.04, 1.18, 19.7], [0.0, 0.0, 21.01], [0.03, 2.35, 22.75], [2.07, 1.17, 22.9], [2.06, 1.18, 38.02], [0.02, 2.36, 37.13], [-2.02, 3.54, 36.25], [2.06, 1.18, 35.37], [0.02, 2.36, 34.49], [-2.02, 3.54, 33.61], [2.06, 1.18, 32.72], [0.02, 2.36, 31.84], [-2.02, 3.54, 30.96], [2.06, 1.18, 30.08], [0.02, 2.36, 29.2], [-2.02, 3.54, 28.31], [2.06, 1.18, 27.43], [0.02, 2.36, 26.55], [-2.02, 3.54, 25.67], [2.06, 1.18, 24.79]], "relaxed_positions_A": [[-0.01, 2.36, 6.78], [2.03, 1.18, 7.29], [4.08, 0.0, 8.86], [-0.0, 2.36, 10.29], [2.04, 1.18, 10.99], [0.0, 2.36, 12.76], [2.04, 1.18, 13.46], [0.0, 0.0, 14.99], [0.0, 2.36, 16.52], [2.04, 1.18, 17.21], [0.0, 2.36, 19.03], [2.04, 1.18, 19.72], [0.0, 0.0, 21.24], [0.0, 2.36, 22.78], [2.04, 1.18, 23.29], [2.05, 1.18, 38.23], [0.0, 2.36, 37.35], [-2.04, 3.54, 36.47], [2.05, 1.18, 35.58], [0.0, 2.36, 34.7], [-2.04, 3.54, 33.82], [2.05, 1.18, 32.94], [0.0, 2.36, 32.06], [-2.04, 3.54, 31.17], [2.05, 1.18, 30.27], [0.0, 2.36, 29.42], [-2.04, 3.54, 28.59], [2.05, 1.18, 27.69], [0.0, 2.36, 26.64], [-2.04, 3.54, 26.03], [2.04, 1.18, 25.13]], "largest_force_eV_per_A": 0.02}, "run_times": ["structure search with the learned potential PET-MAD and D3 (31 atoms): 108 s on 16 vCPUs (AMD EPYC).", "r²SCAN+rVV10 potentials and edges of a bulk crystal in our DFT code (5 atoms): 3 s on 16 vCPUs (AMD EPYC).", "HSE06 band edges of a bulk crystal in our DFT code (5 atoms): 62 s on 16 vCPUs (AMD EPYC).", "r²SCAN+rVV10 relaxation of a slab in our DFT code, 3 runs (15 to 31 atoms): 77 to 1,973 s each on 16 vCPUs (AMD EPYC).", "r²SCAN+rVV10 single point of a slab in our DFT code, 3 runs (15 to 31 atoms): 68 to 447 s each on 16 vCPUs (AMD EPYC, Intel Xeon).", "r²SCAN+rVV10 relaxation of a slab in our DFT code, 2 runs (16 atoms): 78 to 192 s each on 16 vCPUs (AMD EPYC).", "r²SCAN+rVV10 single point of a slab in our DFT code, 2 runs (16 atoms): 47 to 207 s each on 16 vCPUs (AMD EPYC, Intel Xeon)."]}